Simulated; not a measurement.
{"formula": "Fr4BiSbCl12", "space_group": "P4/mmm", "property": "Bader charges", "method": {"name": "r²SCAN+rVV10, with Bader's analysis of the density", "program": "our DFT code", "known_error": "In our tests on over 100 crystals, our DFT code's and VASP's mean charges of an element differed by 0.01 e in the median, and by about 0.3 e at most, in perchlorates, where our DFT code's match a calculation with all the electrons."}, "notes": ["Sites are numbered by element in the order of the structure's list, and are given only where an element's atoms differ by 0.05 e or more.", "A Bader charge is not an oxidation state: in a salt it's usually smaller, and in an alloy it also counts how the atoms share the space.", "Our own script averages the atoms' charges, and gives any maximum of the density on a bond between two like atoms of a non-metal or metalloid to those atoms.", "The values leave out spin–orbit coupling.", "The remaining notes are on the crystal's structure and ground state.", "Nearly all the compounds of Fr from which the hull is built are copies of like elements' compounds, so a missing competing phase is likelier than usual."], "caution": "The crystal's structure or ground state is in some doubt; see the notes after the results.", "structure": {"cell": {"a": 7.519, "c": 10.264}, "sites": [["Fr", "4i", 0, 0.5, 0.2339], ["Bi", "1a", 0, 0, 0], ["Sb", "1d", 0.5, 0.5, 0.5], ["Cl", "2g", 0, 0, 0.2656], ["Cl", "2h", 0.5, 0.5, 0.2669], ["Cl", "4j", 0.2545, 0.2545, 0], ["Cl", "4k", 0.2738, 0.2738, 0.5]], "relaxed_in": "r²SCAN+rVV10", "starting_structure": "a guess, made by putting other elements into another crystal's structure, with its cell estimated from like compounds, by learned potentials and a fit to DFT's volumes"}, "values": {"mean_charges_e": {"Fr": 0.89, "Bi": 1.71, "Sb": 2.32, "Cl": -0.63}, "charges_of_unlike_sites_e": {"Cl1": -0.71, "Cl2": -0.54, "Cl3": -0.71, "Cl4": -0.56}, "mean_basin_volumes_Å3": {"Fr": 40.6, "Bi": 19.7, "Sb": 12.3, "Cl": 32.1}}, "ground_state": {"method": "r²SCAN+rVV10", "program": "our DFT code", "energy_above_hull_meV_per_atom": 0, "magnetic_order": "none"}, "notes_on_the_results": {"notes": ["The remaining notes are on the crystal's structure and ground state.", "Spin–orbit coupling narrows the gap in r²SCAN+rVV10 little, if at all. In our tests on such compounds of Pb, Bi or Po, that gap was typically 20 to 30% narrower than HSE06's, which may itself be too wide."]}, "run_times": {"this_property": ["Our DFT code, r²SCAN+rVV10 single point with Bader charges (18 atoms, 64 k-points): 70 s on 4 vCPUs (Intel Xeon)."]}}